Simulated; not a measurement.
{"material": "I4/mcm Zr₂Si(211) on P-3m1 GeSb₄Te₇(0001)", "family": "metals on semiconductors and insulators", "design": {"substrate": "GeSb4Te7", "film": "Zr2Si", "fit": 1}, "method": "Our DFT code. r²SCAN+rVV10 with PAW at 480 eV and a dipole correction, on two stoichiometric slabs that meet at one interface, in vacuum. A metal's slab is about 12 Å thick, and another's about 18 to 22 Å, or less in the densest crystals. The learned potential PET-MAD, with D3, thins the strained film, relaxes each slab's far face, and searches the placings of a few stored endings. It moves a magnetic metal, and some other magnets, only as a whole, and those thin as a usual metal does. For up to three pairs of endings, DFT then relaxes up to 6 Å on each side of the interface, with the rest of the film rigid, and the same atoms of each slab alone. The values are those of the pair with the highest work of separation less the cost of its two cuts, which is the potential's less what the bare slabs gain in DFT. Band edges are the unstrained bulk crystals' in HSE06, plus spin–orbit shifts from r²SCAN in VASP where an element is as heavy as Cu (in a magnet, only with Se, Br, Te or I). They are lined up by the atoms' potentials in each slab's middle, and followed to the interface along any field there. Where a metal's carriers enter r²SCAN's own bands, they are read just behind the relaxed atoms. The crystals were relaxed once beforehand in VASP's r²SCAN+rVV10, and PET-MAD ranked their faces.", "check_against_measurements": {"summary": "The barriers were compared with published measurements on 249 pairs, whatever face was measured and with a pair's two barriers related by its measured gap, and were 0.45 eV off for electrons and 0.53 for holes (root mean square), with the largest misses on wide gaps. Their differences between two substrates under one metal beat predicting none, though for electrons only narrowly without the gaps of over 5 eV, but those between two metals on one substrate didn't: they were 0.44 eV off against 0.38, though 70% of those measured at 0.2 eV or more had the right sign. The works were compared with those of 62 pairs, mostly from liquid drops on ceramics or glass and then raised by 28% (the median by which the solid metals' calculated surface energies exceed their liquids' measured surface tensions), and were 0.76 J/m² too high on average, most of all on nitrides, SiC and diamond, and their differences were worse than predicting none (1.04 against 0.54 J/m²). The dipole is unchecked. Where two metals' barriers were calculated to differ by 0.65 eV or more, the measured difference was typically a third of that, so a ranking of metals is the calculation's, and may not hold in real contacts. The 25 electron barriers that were calculated at 0.6 eV or less, with 1.5 eV or more for holes, were 0.5 eV too low on average. About a fifth of the library was added after this comparison: most of its magnets, ordered alloys and semimetals, every crystal of over 24 atoms, and those with Pr, Nd or a noble gas. Eleven electron barriers with those metals, seven of them Cr's, were then 0.77 eV off, or 0.43 without Cr on BN, which was 2.2 eV too low. Three more were stopped unfinished.", "properties": {"electron barrier": {"bar": "missed, with an error in a change of substrate of 0.63 eV, against a bar of 0.40 and 1.31 for predicting no change", "least_change_taken_as_resolved": "0.65 eV"}, "hole barrier": {"bar": "missed, with an error in a change of substrate of 0.80 eV, against a bar of 0.40 and 1.71 for predicting no change", "least_change_taken_as_resolved": "0.8 eV"}}, "failed": {"a barrier's change between two metals on one substrate": "an error of 0.44 eV, against a bar of 0.40 and 0.38 for predicting no change", "work of separation": "an error in a change of 1.04 J/m², against a bar of 0.45 and 0.54 for predicting no change"}}, "known_limit": "Against measurements of liquid metals on crystals with a gap, this method's works of separation did worse than predicting no change. They are those of ideal, clean faces, and can be many times the measured ones, above all on diamond, SiC and nitrides.", "no_result": "The band edges of bulk GeSb₄Te₇ couldn't be calculated, so no DFT was run on the interface. The electrons did not reach self-consistency.", "run_times": ["r²SCAN+rVV10 potentials and edges of a bulk crystal in our DFT code (12 atoms): 17 s on 16 vCPUs (AMD EPYC).", "HSE06 band edges of a bulk crystal in our DFT code (12 atoms): 36 s on 16 vCPUs (AMD EPYC).", "a step, with no result: 393 s on 16 vCPUs (AMD EPYC).", "structure search with the learned potential PET-MAD and D3 (132 atoms): 250 s on 16 vCPUs (AMD EPYC)."]}